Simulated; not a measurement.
{"reaction": "Ta(CH3)3(NH2)Cl + NH3 → Ta(CH3)3(NH2)2 + HCl", "what": "Protolysis in the gas: the NH2 of NH3 takes the place of Cl on Ta, and that leaves with its H.", "about": "One reaction of two uncharged molecules in the gas. The first is a precursor for atomic layer or chemical vapour deposition, a fragment of one or the product of its earlier exchanges, and the other a co-reactant, etchant, by-product or radical that it may meet. Such reactions run where doses overlap, and are only analogues of those on a surface. The reaction was listed by rule, so the same pair may react faster in another way, and its molecules may never have been made. Each is taken as a monomer, though some, such as BH3 and many of Al's, dimerise. Formulas show which atoms are joined, and no multiple bonds.", "method": {"program": "PySCF 2.15.1, in Gaussian basis sets with density fitting. Elements beyond Kr have scalar-relativistic core potentials, and lighter ones no relativity.", "search": "The learned potential OrbMol-v2 searched each molecule's shapes, conformers and spins. It sought the path from random guesses with the bonds half made, and by drawing the free molecules together, and followed each saddle down on both sides. Isomers of one complex are taken to interconvert freely.", "structures": "The lowest few forms of each molecule and the lowest path's saddles were relaxed in ωB97X-D3(BJ), in def2-TZVP with def2-SVP on C and H. So were that path's intermediates, and the reactants' complex and the deepest one where the potential binds them by over 34 kJ/mol, in one whole spin. That functional also gave the harmonic vibrations (by finite differences), the dipoles, the Mayer bond orders and the Hirshfeld charges, whose free atoms are spherical, spin-restricted Hartree–Fock ones.", "energies": "Single points on those structures in def2-TZVPD, with no counterpoise correction. ωB97M-V is the main method, and each molecule has the spin that is lowest in it. Open shells are unrestricted, and so is a singlet saddle, pair's complex or molecule with a partly filled d shell, where ωB97X-D3(BJ) finds that lower. Those states were tested for stability only in that functional, from which the others start. The d⁰ molecules of Cr, Ru and Os were tested too, unless a doubt says otherwise, but are taken as open shells only where all four functionals prefer that by 8 kJ/mol or more, since exact exchange favours it. Other singlet molecules are restricted and untested. r²SCAN has no exact exchange, and usually puts barriers too low. Spin–orbit coupling is left out, but for the levels of free O, OH and halogen atoms, which are from separate first-order PBE0 runs in our DFT code.", "CCSD(T)": "On restricted Hartree–Fock orbitals with a frozen core, in def2-TZVPP, plus MP2's change on going to def2-QZVPP. It isn't extrapolated to a complete basis. Transition metals' outer s and p shells, and the d shells of Ga to Br and In to I, are correlated in these valence bases with no counterpoise correction, which overbinds their saddles and complexes (by up to 26 kJ/mol, or 39%, in a few tests in MP2).", "thermal_terms": "Ideal gases at 1 bar, of rigid rotors with unscaled harmonic vibrations, each in one conformer. The entropy of modes under about 100 cm⁻¹ is damped by Grimme's formula. All the methods share these terms.", "rates": "Transition-state theory from the free reactants over each saddle, with Eckart's tunnelling. That is in series with their meeting, as hard spheres 5 Å across, and with the products' parting, by detailed balance with such a meeting (or for a single product, with its falling apart at kT/h). They're forward rates, in the limit of high pressure, with any complex in a steady state. An error of 10 kJ/mol changes one eightfold at 300 °C. The shared entropies' error can be tenfold too, and isn't in the spread."}, "known_errors": ["Against measurements on small molecules, ωB97M-V missed three of our five marks. Its reaction enthalpies are off by 7 kJ/mol on average (8%) in 27 cases with no transition metal, which passed, and by 20 (24%) in 14 with one, which missed. Its 16 rates of abstraction are off threefold on average, which passed. Its 12 other rates are off twentyfold, and their changes between like cases by 106%, which missed. The worst are its only two of transition metals: Ti(NMe2)4 with NH3 is ten million times too slow, for no known reason, and Fe(CO)4 with H2, which changes spin, 20,000 times too fast. Its 20 activation energies are off by 7 kJ/mol (42%), which missed. In that order CCSD(T), which lacks that Ti case, is off by 6%, 16%, elevenfold, eightfold and 21%. Four more cases have no calculated rate. Nearly all the rates are of silanes and germanes, and none is of Mo, W, Ru, Rh or Ir, nor of an exchange between centres, a silylation, an addition to an oxo or a transfer of O.", "In 47 random cases with a rate, most of them small, a separate search from other random starts gave one over ten times higher in 1 (2%), by 300,000 times, and over ten times lower in 2.", "DFT refines only the potential's lowest saddle for a stage, unless that fails. "], "molecules": {"Ta(CH3)3(NH2)Cl": {"spin": "singlet", "reacting_bonds": ["Ta–Cl 2.36 Å, order 1.04"], "charges_e": ["Ta +0.71"], "dipole_D": 3.55, "symmetry_number": 1}, "NH3": {"spin": "singlet", "reacting_bonds": ["H–N 1.01 Å, order 1.00"], "dipole_D": 1.7, "symmetry_number": 3}, "Ta(CH3)3(NH2)2": {"spin": "singlet", "reacting_bonds": ["Ta–N 2.01 Å, order 1.18"], "charges_e": ["Ta +0.72"], "dipole_D": 0.85, "symmetry_number": 2}, "HCl": {"spin": "singlet", "reacting_bonds": ["H–Cl 1.28 Å, order 0.99"], "dipole_D": 1.26, "symmetry_number": 1}}, "reaction_enthalpy_at_298_K_kJ_mol": {"ωB97M-V": 86.0, "PW6B95-D3(BJ)": 90.9, "PBE0-D3(BJ)": 90.4, "r²SCAN-D4": 90.6, "CCSD(T)": 83.1, "range": "7.8 kJ/mol, 9% of their mean size", "signs": "agree"}, "of_which_zero_point_kJ_mol": -9.2, "reaction_entropy_at_298_K_J_mol_K": -21.5, "ωB97M-V_reaction_free_energy_at_1_bar_kJ_mol": {"100 °C": 93.7, "200 °C": 95.3, "300 °C": 96.5, "400 °C": 97.6}, "paths": [{"whole_spin": "singlet", "tries": 160, "path": "The lowest found. A lower one may exist.", "stages": [{"saddle_between": "the reactants' complex and the products' complex, by descents on the potential, whose saddle is like this one", "imaginary_mode_cm-1": "532i", "enthalpy_over_the_free_reactants_at_298_K_kJ_mol": {"ωB97M-V": 62.2, "PW6B95-D3(BJ)": 65.8, "PBE0-D3(BJ)": 52.3, "r²SCAN-D4": 50.0, "CCSD(T)": 66.7, "range": "16.7 kJ/mol, 28% of their mean size", "signs": "agree"}, "of_which_zero_point_kJ_mol": -7.3, "entropy_at_298_K_J_mol_K": -156.4, "parting": ["Ta–Cl 3.92 Å, order 0.10", "H–N 1.38 Å, order 0.34"], "forming": ["Ta–N 2.13 Å, order 0.78", "H–Cl 1.49 Å, order 0.65"], "charge_on_the_first_reactants_atoms_e": -0.07, "structure_Å": "Ta 0.00 0.00 0.00; C 0.59 -1.77 1.01; H 0.35 -2.68 0.43; H 0.07 -1.83 1.99; H 1.68 -1.75 1.22; C -2.12 0.05 -0.36; H -2.67 -0.14 0.57; H -2.44 1.04 -0.75; H -2.41 -0.71 -1.10; C 1.38 1.65 -0.33; H 2.05 1.49 -1.19; H 2.00 1.78 0.57; H 0.81 2.58 -0.51; Cl 2.07 0.57 3.28; N 0.45 -0.48 -1.87; H -0.04 -1.24 -2.33; H 1.06 -0.02 -2.54; N -0.29 1.16 1.76; H -0.23 2.17 1.74; H 0.83 0.86 2.52; H -1.08 0.91 2.35"}], "lowest_complexes_found": [{"what": "the reactants' complex", "enthalpy_over_the_free_reactants_at_298_K_kJ_mol": {"ωB97M-V": -55.8, "PW6B95-D3(BJ)": -43.9, "PBE0-D3(BJ)": -45.2, "r²SCAN-D4": -43.1, "range": "12.7 kJ/mol, 27% of their mean size", "signs": "agree"}, "entropy_at_298_K_J_mol_K": -178.8, "parting": ["Ta–Cl 2.44 Å, order 0.89", "H–N 1.01 Å, order 0.96"], "forming": ["Ta–N 2.37 Å, order 0.40", "H–Cl 2.95 Å, order 0.00"], "charge_on_the_first_reactants_atoms_e": -0.27}]}], "rates": {"°C": [100, 200, 300, 400], "log10_rate_constant_cm3_per_molecule_and_s": {"ωB97M-V": [-23.4, -21.3, -19.9, -18.9], "PW6B95-D3(BJ)": [-23.9, -21.7, -20.3, -19.2], "PBE0-D3(BJ)": [-23.2, -20.6, -19.1, -18.2], "r²SCAN-D4": [-23.2, -20.5, -19.0, -18.1], "CCSD(T)": [-23.9, -21.8, -20.3, -19.3], "range": [0.7, 1.3, 1.3, 1.2]}, "ωB97M-V_log10_chance_per_collision": [-14.1, -12.1, -10.8, -9.8], "ωB97M-V_limited_at_300_°C_by": "a saddle", "ωB97M-V_tunnelling_factor_at_the_highest_saddle": [1.0, 1.0, 1.0, 1.0]}, "doubts": ["Some of these results are doubtful; see the notes after them."], "notes_on_the_results": {"doubts": ["DFT didn't confirm the potential's lowest saddle for a stage of the singlet path, so the one given is from its next, which was up to 39 kJ/mol higher."]}, "run_times": ["search over shapes, conformers and spins, with the learned potential OrbMol-v2, 4 runs (2 to 19 atoms): 10 to 96 s each on 4 vCPUs (AMD EPYC).", "ωB97X-D3(BJ) relaxations and vibrations, and single points in four functionals, in PySCF, 2 runs (17 to 19 atoms): 599 to 878 s each on 8 vCPUs (AMD EPYC).", "ωB97X-D3(BJ) relaxations and vibrations, and single points in four functionals, in PySCF, 2 runs (2 to 4 atoms): 8 to 16 s each on 4 vCPUs (AMD EPYC).", "search for a reaction's path, with the learned potential OrbMol-v2, 2 runs (21 atoms): 493 to 990 s each on 16 vCPUs (AMD EPYC, Intel Xeon).", "ωB97X-D3(BJ) saddle search and vibrations, and single points in four functionals, in PySCF (21 atoms): 6,724 s on 8 vCPUs (Intel Xeon).", "ωB97X-D3(BJ) relaxation of a complex, its vibrations, and single points in four functionals, in PySCF (21 atoms): 2,574 s on 8 vCPUs (AMD EPYC).", "CCSD(T) in a triple-zeta basis, and MP2 in that and a quadruple-zeta one, in PySCF, 2 runs (19 to 21 atoms): 4,862 to 5,258 s each on 32 vCPUs (Intel Xeon).", "CCSD(T) in a triple-zeta basis, and MP2 in that and a quadruple-zeta one, in PySCF (17 atoms): 3,848 s on 16 vCPUs (AMD EPYC).", "CCSD(T) in a triple-zeta basis, and MP2 in that and a quadruple-zeta one, in PySCF, 2 runs (2 to 4 atoms): 4 to 8 s each on 4 vCPUs (AMD EPYC)."]}